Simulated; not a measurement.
{"formula": "BaLuSi4N7", "space_group": "P6_3mc", "property": "effective masses", "method": {"name": "r²SCAN without spin–orbit coupling or phonons, as the bare bands' conductivity masses, averaged over each edge's carriers at 300 K", "program": "The DFT code and BoltzTraP2 26.3.1", "known_error": "In our tests against HSE06 with spin–orbit coupling, r²SCAN's mean masses were 8% off for the electrons of 12 semiconductors and 13% off for the holes of nine, which were mostly too light."}, "notes": ["A carrier's mass is the harmonic mean over directions.", "The distance to the next band is the least at one k-point, among the states within 0.1 eV of the edge.", "The remaining notes are on the crystal's structure and ground state.", "The gap in r²SCAN is typically 20 to 30% too narrow, by our tests."], "values": {"electron_mass_mₑ": 0.49, "electron_masses_by_direction_mₑ": {"in the ab plane": 0.53, "along c": 0.44}, "electron_density_of_states_mass_mₑ": 0.84, "effective_density_of_conduction_states_at_300_K_per_cm3": 1.9e+19, "conduction_bottom_at": "Γ", "distance_to_the_next_conduction_band_eV": 0.0, "hole_mass_mₑ": 2.0, "hole_masses_by_direction_mₑ": {"in the ab plane": 7.4, "along c": 0.81}, "hole_density_of_states_mass_mₑ": 5.5, "effective_density_of_valence_states_at_300_K_per_cm3": 3.2e+20, "valence_top_at": "M", "distance_to_the_next_valence_band_eV": 0.31}, "structure": {"cell": {"a": 6.017, "c": 9.796}, "sites": [["Ba", "2b", "1/3", "2/3", 0], ["Lu", "2b", "1/3", "2/3", 0.3738], ["Si", "2a", 0, 0, 0.4507], ["Si", "6c", 0.1741, 0.8259, 0.6837], ["N", "2a", 0, 0, 0.2593], ["N", "6c", 0.154, 0.846, 0.51], ["N", "6c", 0.4889, 0.5111, 0.7377]], "relaxed_in": "r²SCAN", "starting_structure": "a guess, made by putting other elements into another crystal's structure, and relaxing or resizing it with learned potentials"}, "ground_state": {"method": "r²SCAN", "program": "dft", "energy_above_hull_meV_per_atom": 0, "magnetic_order": "none"}, "notes_on_the_results": {"notes": ["Two bands meet at the conduction bottom, to within 5 meV."]}, "run_times": {"this_property": ["r²SCAN single point with band energies, 5 runs (26 atoms, 48 k-points): from 14 s (bands at 24 k-points) to 97 s (bands at 157 k-points) on 16 vCPUs, summing to 3.8 min.", "BoltzTraP2, band interpolation and Boltzmann transport (26 atoms, 8 bands, 346 irreducible k-points): 4 s on 4 vCPUs (Intel Xeon).", "Together these used 60 vCPU-minutes."]}}